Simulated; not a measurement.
{"formula": "ScAl2B28", "space_group": "P1", "property": "elastic stiffness", "method": {"name": "r²SCAN, from the stresses under strains of about 1% with the atoms relaxed, at 0 K", "program": "dft", "known_error": "In our tests of r²SCAN on semiconductors and insulators without moments, the bulk modulus was typically 6% from the measured one (167 crystals), and the shear modulus 4%, mostly too high (57). The strained cells have tetrahedra with Blöchl's correction."}, "notes": ["The constants are the independent ones, in Voigt's notation, with x along a and y in the plane of a and b.", "The first three moduli are a polycrystal's, as Hill's means of Reuss's and Voigt's bounds, and they give the sound speeds and the Debye temperature. The hydrostatic bulk modulus is a single crystal's, in the limit of zero pressure. The minimum conductivity is Cahill's estimate of what vibrations alone would carry in the same solid fully disordered, at high temperature, and isn't the crystal's.", "An elastically stable crystal can still have unstable vibrations.", "The remaining notes are on the crystal's structure and ground state.", "In an intermetallic compound, boride, carbide or silicide of a transition metal, the gap in r²SCAN can be too wide as well as too narrow."], "caution": "The crystal's structure or ground state is in some doubt; see the notes after the results.", "values": {"bulk_modulus_GPa": 194, "shear_modulus_GPa": 198, "young_modulus_GPa": 443, "poisson_ratio": 0.12, "elastically_stable": true, "elastic_constants_GPa": {"C11": 421, "C12": 63.8, "C13": 69.1, "C22": 455, "C23": 80.7, "C33": 453, "C44": 217, "C55": 210, "C66": 200, "C14": 19.7, "C15": 15.5, "C16": 4.0, "C24": -40.4, "C25": -11.1, "C26": 18.6, "C34": -21.3, "C35": 24.5, "C36": 2.6, "C45": 9.1, "C46": -0.1, "C56": 20.4}, "density_g_per_cm3": 2.73, "hydrostatic_bulk_modulus_GPa": 193, "bulk_modulus_bounds_GPa": [193, 195], "shear_modulus_bounds_GPa": [195, 200], "universal_anisotropy_index": 0.13, "bulk_over_shear_modulus": 0.98, "young_moduli_along_x_y_z_GPa": [401, 424, 426], "linear_compressibilities_along_x_y_z_per_TPa": [1.84, 1.68, 1.66], "longitudinal_sound_speed_km_per_s": 12.9, "transverse_sound_speed_km_per_s": 8.5, "mean_sound_speed_km_per_s": 9.31, "debye_temperature_K": 1393, "minimum_lattice_thermal_conductivity_W_per_m_K": 4.2}, "structure": {"cell": {"a": 7.198, "b": 7.183, "c": 10.921, "alpha": 100.92, "beta": 102.98, "gamma": 111.59}, "sites": [["Sc", "1a", 0.0181, 0.0079, 0.0121], ["Sc", "1a", 0.4825, 0.8036, 0.6791], ["Al", "1a", 0.2327, 0.3963, 0.8365], ["Al", "1a", 0.5563, 0.0549, 0.5022], ["Al", "1a", 0.5136, 0.4142, 0.1023], ["Al", "1a", 0.7866, 0.4302, 0.3601], ["B", "1a", 0.0414, 0.3197, 0.3947], ["B", "1a", 0.0416, 0.1821, 0.241], ["B", "1a", 0.0478, 0.4448, 0.2651], ["B", "1a", 0.1194, 0.7719, 0.518], ["B", "1a", 0.1206, 0.0101, 0.4886], ["B", "1a", 0.125, 0.7848, 0.6849], ["B", "1a", 0.1304, 0.0337, 0.7628], ["B", "1a", 0.1336, 0.1713, 0.6393], ["B", "1a", 0.2001, 0.1768, 0.3971], ["B", "1a", 0.2014, 0.3765, 0.0225], ["B", "1a", 0.2038, 0.6029, 0.4327], ["B", "1a", 0.2093, 0.6347, 0.769], ["B", "1a", 0.2143, 0.3734, 0.1858], ["B", "1a", 0.2343, 0.802, 0.0493], ["B", "1a", 0.2749, 0.0149, 0.6488], ["B", "1a", 0.2953, 0.4386, 0.5119], ["B", "1a", 0.3, 0.1801, 0.9248], ["B", "1a", 0.3004, 0.2032, 0.2634], ["B", "1a", 0.3052, 0.4432, 0.6726], ["B", "1a", 0.3088, 0.6326, 0.2996], ["B", "1a", 0.38, 0.6509, 0.0551], ["B", "1a", 0.3805, 0.7813, 0.9311], ["B", "1a", 0.3872, 0.0292, 0.0133], ["B", "1a", 0.386, 0.0377, 0.1798], ["B", "1a", 0.3891, 0.8032, 0.2094], ["B", "1a", 0.462, 0.364, 0.4306], ["B", "1a", 0.4674, 0.6258, 0.4543], ["B", "1a", 0.4686, 0.4874, 0.3043], ["B", "1a", 0.5417, 0.19, 0.7404], ["B", "1a", 0.5444, 0.3293, 0.8952], ["B", "1a", 0.5458, 0.4498, 0.7659], ["B", "1a", 0.6218, 0.0111, 0.9883], ["B", "1a", 0.6247, 0.7768, 0.0179], ["B", "1a", 0.6262, 0.7855, 0.1856], ["B", "1a", 0.6305, 0.1659, 0.143], ["B", "1a", 0.6311, 0.033, 0.2651], ["B", "1a", 0.7024, 0.1842, 0.8966], ["B", "1a", 0.7047, 0.3797, 0.5245], ["B", "1a", 0.7097, 0.6098, 0.9352], ["B", "1a", 0.7141, 0.6397, 0.2744], ["B", "1a", 0.7166, 0.3803, 0.685], ["B", "1a", 0.7342, 0.8032, 0.5493], ["B", "1a", 0.7763, 0.0126, 0.1489], ["B", "1a", 0.7997, 0.4462, 0.0161], ["B", "1a", 0.8033, 0.1827, 0.4258], ["B", "1a", 0.806, 0.2153, 0.7633], ["B", "1a", 0.8097, 0.637, 0.8014], ["B", "1a", 0.8131, 0.4403, 0.1755], ["B", "1a", 0.8799, 0.6488, 0.5597], ["B", "1a", 0.8774, 0.7854, 0.4352], ["B", "1a", 0.8896, 0.0348, 0.513], ["B", "1a", 0.8888, 0.0458, 0.6797], ["B", "1a", 0.8877, 0.8093, 0.71], ["B", "1a", 0.9641, 0.3738, 0.932], ["B", "1a", 0.9694, 0.6314, 0.9583], ["B", "1a", 0.971, 0.4968, 0.8016]], "relaxed_in": "r²SCAN", "starting_structure": "a guess, made by putting other elements into another crystal's structure, and relaxing or resizing it with learned potentials"}, "ground_state": {"method": "r²SCAN", "program": "dft", "energy_above_hull_meV_per_atom": 0, "magnetic_order": "none"}, "notes_on_the_results": {"notes": ["The remaining notes are on the crystal's structure and ground state.", "The crystal's relaxation moved far from the starting structure."]}, "run_times": {"this_property": ["r²SCAN relaxation in a fixed cell for the elastic constants, 13 runs (62 atoms, 384 k-points): from 2.1 min (7 steps) to 8.3 min (8 steps) on 16 vCPUs, summing to 65 min.", "r²SCAN single point for the elastic constants (62 atoms, 384 k-points): 95 s on 16 vCPUs (Intel Xeon).", "Together these used 18 vCPU-hours."]}}